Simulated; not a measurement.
{"series": "Reactions with AlI3 in the gas: exchange of ligands, by its Al–I, at a precursor's Cl", "what_changes": "the precursor, which may be a fragment of one or the product of its earlier exchanges, and may never have been made", "about": "These values are gathered from the members' own records, and the series may have further members that aren't given here. A pair of members is compared in the methods that have both. The methods disagree on it if two put it in opposite orders, each by more than any stated margin, and it's otherwise too close to tell if one is within that margin. Signs are counted likewise. A percentage is null where the mean size is within the margin. Agreement between methods doesn't show that they're right.", "quantities": [{"quantity": "the reaction's enthalpy at 298 K, in kJ/mol", "methods_and_checks": ["Single points in def2-TZVPD in PySCF, on ωB97X-D3(BJ) structures (or in a few cases ωB97X-V's) that the learned potential OrbMol-v2 proposed, with harmonic thermal terms. Each is one reaction of free molecules in the gas, which was listed by rule, and the pair may react faster in another way. Against measurements on small molecules, ωB97M-V missed three of our five marks. Its reaction enthalpies are off by 7 kJ/mol on average (8%) in 27 cases with no transition metal, which passed, and by 20 (24%) in 14 with one, which missed. Its 16 rates of abstraction are off threefold on average, which passed. Its 12 other rates are off twentyfold, and their changes between like cases by 106%, which missed. The worst are its only two of transition metals: Ti(NMe2)4 with NH3 is ten million times too slow, for no known reason, and Fe(CO)4 with H2, which changes spin, 20,000 times too fast. Its 20 activation energies are off by 7 kJ/mol (42%), which missed. In that order CCSD(T), which lacks that Ti case, is off by 6%, 16%, elevenfold, eightfold and 21%. Four more cases have no calculated rate. Nearly all the rates are of silanes and germanes, and none is of Mo, W, Ru, Rh or Ir, nor of an exchange between centres, a silylation, an addition to an oxo or a transfer of O."], "members": [{"member": "Al(CH3)2Cl + AlI3 → Al(CH3)2I + AlClI2", "ωB97M-V": 2.5, "PW6B95-D3(BJ)": 4.7, "PBE0-D3(BJ)": 3.7, "r²SCAN-D4": 2.6}, {"member": "AlCl3 + AlI3 → AlCl2I + AlClI2", "ωB97M-V": 1.5, "PW6B95-D3(BJ)": 2.6, "PBE0-D3(BJ)": 2.3, "r²SCAN-D4": 1.8}, {"member": "BCl3 + AlI3 → BCl2I + AlClI2", "note": "Its own record has doubts.", "ωB97M-V": 18.3, "PW6B95-D3(BJ)": 19.7, "PBE0-D3(BJ)": 20.2, "r²SCAN-D4": 16.7}, {"member": "Co(tmeda)Cl2 + AlI3 → Co(tmeda)ClI + AlClI2 (tmeda is tetramethylethylenediamine, C6H16N2) (Co(tmeda)Cl2 as a quartet) (Co(tmeda)ClI as a quartet)", "ωB97M-V": -26.5, "PW6B95-D3(BJ)": -23.8, "PBE0-D3(BJ)": -23.7, "r²SCAN-D4": -26.5}, {"member": "CoCl2 + AlI3 → CoClI + AlClI2 (CoCl2 as a quartet) (CoClI as a quartet)", "note": "Its own record has doubts.", "ωB97M-V": -24.8, "PW6B95-D3(BJ)": -25.2, "PBE0-D3(BJ)": -23.6, "r²SCAN-D4": -28.2}, {"member": "CrO2Cl2 + AlI3 → CrO2ClI + AlClI2", "note": "Its own record has doubts.", "ωB97M-V": -21.5, "PW6B95-D3(BJ)": -23.0, "PBE0-D3(BJ)": -20.1, "r²SCAN-D4": -21.3}, {"member": "CuCl + AlI3 → CuI + AlClI2", "note": "Its own record has doubts.", "ωB97M-V": -53.0, "PW6B95-D3(BJ)": -53.2, "PBE0-D3(BJ)": -51.4, "r²SCAN-D4": -53.4}, {"member": "GeCl4 + AlI3 → GeCl3I + AlClI2", "ωB97M-V": -18.4, "PW6B95-D3(BJ)": -18.4, "PBE0-D3(BJ)": -16.8, "r²SCAN-D4": -18.8}, {"member": "HfCl4 + AlI3 → HfCl3I + AlClI2", "ωB97M-V": 6.5, "PW6B95-D3(BJ)": 6.3, "PBE0-D3(BJ)": 7.5, "r²SCAN-D4": 5.9}, {"member": "InCl3 + AlI3 → InCl2I + AlClI2", "note": "Its own record has doubts.", "ωB97M-V": -41.2, "PW6B95-D3(BJ)": -40.5, "PBE0-D3(BJ)": -39.0, "r²SCAN-D4": -42.0}, {"member": "IrCl(CO)3 + AlI3 → IrI(CO)3 + AlClI2", "note": "Its own record has doubts.", "ωB97M-V": -45.6, "PW6B95-D3(BJ)": -44.4, "PBE0-D3(BJ)": -44.0, "r²SCAN-D4": -44.6}, {"member": "IrCl3 + AlI3 → IrCl2I + AlClI2 (IrCl3 as a triplet) (IrCl2I as a triplet)", "note": "Its own record has doubts.", "ωB97M-V": -63.9, "PW6B95-D3(BJ)": -65.8, "PBE0-D3(BJ)": -62.3, "r²SCAN-D4": -63.4}, {"member": "MoCl4 + AlI3 → MoCl3I + AlClI2 (MoCl4 as a triplet) (MoCl3I as a triplet)", "ωB97M-V": -16.1, "PW6B95-D3(BJ)": -18.5, "PBE0-D3(BJ)": -16.2, "r²SCAN-D4": -18.6}, {"member": "MoCl5 + AlI3 → MoCl4I + AlClI2", "ωB97M-V": -19.6, "PW6B95-D3(BJ)": -24.1, "PBE0-D3(BJ)": -20.4, "r²SCAN-D4": -20.7}, {"member": "MoO2Cl2 + AlI3 → MoO2ClI + AlClI2", "ωB97M-V": -9.8, "PW6B95-D3(BJ)": -11.0, "PBE0-D3(BJ)": -8.8, "r²SCAN-D4": -10.7}, {"member": "MoOCl3 + AlI3 → MoOCl2I + AlClI2", "ωB97M-V": -19.8, "PW6B95-D3(BJ)": -21.4, "PBE0-D3(BJ)": -18.9, "r²SCAN-D4": -20.5}, {"member": "MoOCl4 + AlI3 → MoOCl3I + AlClI2", "note": "Its own record has doubts.", "ωB97M-V": -10.3, "PW6B95-D3(BJ)": -13.0, "PBE0-D3(BJ)": -10.1, "r²SCAN-D4": -9.3}, {"member": "NbCl5 + AlI3 → NbCl4I + AlClI2", "ωB97M-V": -1.6, "PW6B95-D3(BJ)": -5.0, "PBE0-D3(BJ)": -2.2, "r²SCAN-D4": -2.1}, {"member": "Ni(tmeda)Cl2 + AlI3 → Ni(tmeda)ClI + AlClI2 (tmeda is tetramethylethylenediamine, C6H16N2) (Ni(tmeda)Cl2 as a triplet) (Ni(tmeda)ClI as a triplet)", "note": "Its own record has doubts.", "ωB97M-V": -27.5, "PW6B95-D3(BJ)": -25.8, "PBE0-D3(BJ)": -25.3, "r²SCAN-D4": -26.9}, {"member": "NiCl2 + AlI3 → NiClI + AlClI2 (NiCl2 as a triplet) (NiClI as a triplet)", "note": "Its own record has doubts.", "ωB97M-V": -27.5, "PW6B95-D3(BJ)": -28.5, "PBE0-D3(BJ)": -27.0, "r²SCAN-D4": -34.1}, {"member": "PtCl2(CO)2 + AlI3 → PtClI(CO)2 + AlClI2", "note": "Its own record has doubts.", "ωB97M-V": -49.0, "PW6B95-D3(BJ)": -47.5, "PBE0-D3(BJ)": -45.2, "r²SCAN-D4": -45.1}, {"member": "ReCl5 + AlI3 → ReCl4I + AlClI2 (ReCl5 as a triplet) (ReCl4I as a triplet)", "note": "Its own record has doubts.", "ωB97M-V": -23.3, "PW6B95-D3(BJ)": -27.3, "PBE0-D3(BJ)": -23.7, "r²SCAN-D4": -24.2}, {"member": "RhCl(CO)2 + AlI3 → RhI(CO)2 + AlClI2", "note": "Its own record has doubts.", "ωB97M-V": -40.0, "PW6B95-D3(BJ)": -39.6, "PBE0-D3(BJ)": -38.1, "r²SCAN-D4": -39.4}, {"member": "RhCl(PF3)2 + AlI3 → RhI(PF3)2 + AlClI2", "note": "Its own record has doubts.", "ωB97M-V": -44.2, "PW6B95-D3(BJ)": -44.6, "PBE0-D3(BJ)": -42.3, "r²SCAN-D4": -42.2}, {"member": "RhCl3 + AlI3 → RhCl2I + AlClI2 (RhCl2I as a triplet)", "note": "Its own record has doubts.", "ωB97M-V": -61.2, "PW6B95-D3(BJ)": -74.7, "PBE0-D3(BJ)": -78.5, "r²SCAN-D4": -90.4}, {"member": "RuCl4 + AlI3 → RuCl3I + AlClI2", "note": "Its own record has doubts.", "ωB97M-V": -46.2, "PW6B95-D3(BJ)": -50.1, "PBE0-D3(BJ)": -47.3, "r²SCAN-D4": -49.6}, {"member": "ScCl3 + AlI3 → ScCl2I + AlClI2", "note": "Its own record has doubts.", "ωB97M-V": 1.4, "PW6B95-D3(BJ)": 2.2, "PBE0-D3(BJ)": 2.9, "r²SCAN-D4": -0.5}, {"member": "SiCl4 + AlI3 → SiCl3I + AlClI2", "ωB97M-V": 9.9, "PW6B95-D3(BJ)": 10.0, "PBE0-D3(BJ)": 10.1, "r²SCAN-D4": 9.6}, {"member": "SiH2Cl2 + AlI3 → SiH2ClI + AlClI2", "ωB97M-V": 6.8, "PW6B95-D3(BJ)": 7.8, "PBE0-D3(BJ)": 7.1, "r²SCAN-D4": 5.6}, {"member": "SiHCl3 + AlI3 → SiHCl2I + AlClI2", "ωB97M-V": 9.6, "PW6B95-D3(BJ)": 10.0, "PBE0-D3(BJ)": 9.7, "r²SCAN-D4": 8.7}, {"member": "SnCl2 + AlI3 → SnClI + AlClI2", "ωB97M-V": -22.2, "PW6B95-D3(BJ)": -23.6, "PBE0-D3(BJ)": -22.9, "r²SCAN-D4": -25.1}, {"member": "SnCl4 + AlI3 → SnCl3I + AlClI2", "ωB97M-V": -33.3, "PW6B95-D3(BJ)": -33.2, "PBE0-D3(BJ)": -31.7, "r²SCAN-D4": -33.6}, {"member": "TaCl5 + AlI3 → TaCl4I + AlClI2", "ωB97M-V": 5.1, "PW6B95-D3(BJ)": 2.4, "PBE0-D3(BJ)": 4.7, "r²SCAN-D4": 4.5}, {"member": "Ti(CH3)Cl3 + AlI3 → Ti(CH3)Cl2I + AlClI2", "ωB97M-V": 5.3, "PW6B95-D3(BJ)": 3.6, "PBE0-D3(BJ)": 5.4, "r²SCAN-D4": 2.2}, {"member": "TiCl4 + AlI3 → TiCl3I + AlClI2", "ωB97M-V": 2.5, "PW6B95-D3(BJ)": -0.3, "PBE0-D3(BJ)": 1.9, "r²SCAN-D4": -1.0}, {"member": "VCl4 + AlI3 → VCl3I + AlClI2", "ωB97M-V": -6.1, "PW6B95-D3(BJ)": -9.2, "PBE0-D3(BJ)": -6.7, "r²SCAN-D4": -10.0}, {"member": "VOCl3 + AlI3 → VOCl2I + AlClI2", "ωB97M-V": -7.3, "PW6B95-D3(BJ)": -9.8, "PBE0-D3(BJ)": -7.3, "r²SCAN-D4": -10.0}, {"member": "WCl5 + AlI3 → WCl4I + AlClI2", "note": "Its own record has doubts.", "ωB97M-V": -12.3, "PW6B95-D3(BJ)": -15.8, "PBE0-D3(BJ)": -12.7, "r²SCAN-D4": -13.3}, {"member": "WCl6 + AlI3 → WCl5I + AlClI2", "ωB97M-V": 3.7, "PW6B95-D3(BJ)": -3.2, "PBE0-D3(BJ)": 0.0, "r²SCAN-D4": 0.6}, {"member": "WO2Cl2 + AlI3 → WO2ClI + AlClI2", "note": "Its own record has doubts.", "ωB97M-V": -5.0, "PBE0-D3(BJ)": -3.7, "r²SCAN-D4": -5.8}, {"member": "WOCl4 + AlI3 → WOCl3I + AlClI2", "ωB97M-V": 0.1, "PW6B95-D3(BJ)": -2.4, "PBE0-D3(BJ)": -0.1, "r²SCAN-D4": -0.3}, {"member": "YCl3 + AlI3 → YCl2I + AlClI2", "note": "Its own record has doubts.", "ωB97M-V": -2.7, "PW6B95-D3(BJ)": -0.8, "PBE0-D3(BJ)": -0.2, "r²SCAN-D4": -2.5}, {"member": "ZnCl2 + AlI3 → ZnClI + AlClI2", "ωB97M-V": -34.8, "PW6B95-D3(BJ)": -33.1, "PBE0-D3(BJ)": -31.8, "r²SCAN-D4": -34.3}, {"member": "ZrCl4 + AlI3 → ZrCl3I + AlClI2", "note": "Its own record has doubts.", "ωB97M-V": 4.7, "PBE0-D3(BJ)": 5.1, "r²SCAN-D4": 3.1}], "agreement": {"margin": 4.0, "all methods": {"on_each_member's_sign": {"agree": 32, "disagree": 0, "too_close_to_tell": 12}, "on_each_pair's_order": {"agree": 803, "disagree": 0, "too_close_to_tell": 143}}, "PBE0-D3(BJ) against ωB97M-V": {"on_each_member's_sign": {"agree": 35, "disagree": 0, "too_close_to_tell": 9}, "on_each_pair's_order": {"agree": 823, "disagree": 0, "too_close_to_tell": 123}, "mean_difference": 0.35, "mean_absolute_difference_as_percent_of_the_mean_size": 7.8, "mean_absolute_difference_in_changes_between_members_as_percent_of_their_mean_size": 9.2}, "r²SCAN-D4 against ωB97M-V": {"on_each_member's_sign": {"agree": 34, "disagree": 0, "too_close_to_tell": 10}, "on_each_pair's_order": {"agree": 818, "disagree": 0, "too_close_to_tell": 128}, "mean_difference": -1.6, "mean_absolute_difference_as_percent_of_the_mean_size": 10.3, "mean_absolute_difference_in_changes_between_members_as_percent_of_their_mean_size": 12.9}, "PW6B95-D3(BJ) against ωB97M-V": {"on_each_member's_sign": {"agree": 32, "disagree": 0, "too_close_to_tell": 10}, "on_each_pair's_order": {"agree": 746, "disagree": 0, "too_close_to_tell": 115}, "mean_difference": -1.21, "mean_absolute_difference_as_percent_of_the_mean_size": 10.1, "mean_absolute_difference_in_changes_between_members_as_percent_of_their_mean_size": 12.0}}}, {"quantity": "the enthalpy of the fastest path's highest saddle over the free reactants at 298 K, in kJ/mol", "methods_and_checks": ["Single points in def2-TZVPD in PySCF, on ωB97X-D3(BJ) structures (or in a few cases ωB97X-V's) that the learned potential OrbMol-v2 proposed, with harmonic thermal terms. Each is one reaction of free molecules in the gas, which was listed by rule, and the pair may react faster in another way. Against measurements on small molecules, ωB97M-V missed three of our five marks. Its reaction enthalpies are off by 7 kJ/mol on average (8%) in 27 cases with no transition metal, which passed, and by 20 (24%) in 14 with one, which missed. Its 16 rates of abstraction are off threefold on average, which passed. Its 12 other rates are off twentyfold, and their changes between like cases by 106%, which missed. The worst are its only two of transition metals: Ti(NMe2)4 with NH3 is ten million times too slow, for no known reason, and Fe(CO)4 with H2, which changes spin, 20,000 times too fast. Its 20 activation energies are off by 7 kJ/mol (42%), which missed. In that order CCSD(T), which lacks that Ti case, is off by 6%, 16%, elevenfold, eightfold and 21%. Four more cases have no calculated rate. Nearly all the rates are of silanes and germanes, and none is of Mo, W, Ru, Rh or Ir, nor of an exchange between centres, a silylation, an addition to an oxo or a transfer of O."], "members": [{"member": "BCl3 + AlI3 → BCl2I + AlClI2", "note": "Its own record has doubts.", "ωB97M-V": -6.0, "PW6B95-D3(BJ)": -8.7, "PBE0-D3(BJ)": -11.4, "r²SCAN-D4": -4.1}, {"member": "GeCl4 + AlI3 → GeCl3I + AlClI2", "ωB97M-V": 35.8, "PW6B95-D3(BJ)": 24.3, "PBE0-D3(BJ)": 24.5, "r²SCAN-D4": 33.0}, {"member": "MoOCl4 + AlI3 → MoOCl3I + AlClI2", "note": "Its own record has doubts.", "ωB97M-V": -40.2, "PW6B95-D3(BJ)": -50.1, "PBE0-D3(BJ)": -45.4, "r²SCAN-D4": -33.7}, {"member": "PtCl2(CO)2 + AlI3 → PtClI(CO)2 + AlClI2", "note": "Its own record has doubts.", "ωB97M-V": -68.9, "PW6B95-D3(BJ)": -69.8, "PBE0-D3(BJ)": -70.5, "r²SCAN-D4": -59.2}, {"member": "RuCl4 + AlI3 → RuCl3I + AlClI2", "note": "Its own record has doubts.", "ωB97M-V": -83.0, "PW6B95-D3(BJ)": -95.7, "PBE0-D3(BJ)": -92.4, "r²SCAN-D4": -84.3}, {"member": "SiCl4 + AlI3 → SiCl3I + AlClI2", "ωB97M-V": 73.2, "PW6B95-D3(BJ)": 61.4, "PBE0-D3(BJ)": 60.8, "r²SCAN-D4": 73.8}, {"member": "SiH2Cl2 + AlI3 → SiH2ClI + AlClI2", "ωB97M-V": 41.9, "PW6B95-D3(BJ)": 32.5, "PBE0-D3(BJ)": 30.7, "r²SCAN-D4": 41.0}, {"member": "SiHCl3 + AlI3 → SiHCl2I + AlClI2", "ωB97M-V": 55.5, "PW6B95-D3(BJ)": 45.1, "PBE0-D3(BJ)": 43.5, "r²SCAN-D4": 55.1}, {"member": "WCl6 + AlI3 → WCl5I + AlClI2", "ωB97M-V": 11.1, "PW6B95-D3(BJ)": 2.1, "PBE0-D3(BJ)": 9.2, "r²SCAN-D4": 25.2}], "agreement": {"margin": 4.0, "all methods": {"on_each_member's_sign": {"agree": 8, "disagree": 0, "too_close_to_tell": 1}, "on_each_pair's_order": {"agree": 36, "disagree": 0}}, "PW6B95-D3(BJ) against ωB97M-V": {"on_each_member's_sign": {"agree": 8, "disagree": 0, "too_close_to_tell": 1}, "on_each_pair's_order": {"agree": 36, "disagree": 0}, "mean_difference": -8.7, "mean_absolute_difference_as_percent_of_the_mean_size": 18.8, "mean_absolute_difference_in_changes_between_members_as_percent_of_their_mean_size": 6.7}, "PBE0-D3(BJ) against ωB97M-V": {"on_each_member's_sign": {"agree": 9, "disagree": 0}, "on_each_pair's_order": {"agree": 36, "disagree": 0}, "mean_difference": -7.82, "mean_absolute_difference_as_percent_of_the_mean_size": 16.9, "mean_absolute_difference_in_changes_between_members_as_percent_of_their_mean_size": 7.6}, "r²SCAN-D4 against ωB97M-V": {"on_each_member's_sign": {"agree": 9, "disagree": 0}, "on_each_pair's_order": {"agree": 36, "disagree": 0}, "mean_difference": 3.04, "mean_absolute_difference_as_percent_of_the_mean_size": 9.2, "mean_absolute_difference_in_changes_between_members_as_percent_of_their_mean_size": 9.8}}}]}